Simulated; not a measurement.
{"formula": "HfSn(BO3)2", "space_group": "R-3", "property": "elastic stiffness", "method": {"name": "r²SCAN, from the stresses under strains of about 1% with the atoms relaxed, at 0 K", "program": "dft", "known_error": "In our tests of r²SCAN on semiconductors and insulators without moments, the bulk modulus was typically 6% from the measured one (167 crystals), and the shear modulus 4%, mostly too high (57)."}, "notes": ["The constants are the independent ones, in Voigt's notation, with x along a and y in the plane of a and b.", "The first three moduli are a polycrystal's, as Hill's means of Reuss's and Voigt's bounds, and they give the sound speeds and the Debye temperature. The hydrostatic bulk modulus is a single crystal's, in the limit of zero pressure. The minimum conductivity is Cahill's estimate of what vibrations alone would carry in the same solid fully disordered, at high temperature, and isn't the crystal's.", "An elastically stable crystal can still have unstable vibrations.", "The values leave out spin–orbit coupling.", "The remaining notes are on the crystal's structure and ground state.", "The gap in r²SCAN is typically 20 to 30% too narrow, by our tests."], "structure": {"cell": {"a": 5.029, "c": 16.495}, "sites": [["Hf", "3a", 0, 0, 0], ["Sn", "3b", 0, 0, 0.5], ["B", "6c", 0, 0, 0.2599], ["O", "18f", 0.0368, 0.4246, 0.4076]], "relaxed_in": "r²SCAN", "starting_structure": "a guess, made by putting other elements into a structure that a learned potential had relaxed, and scaling its cell"}, "values": {"bulk_modulus_GPa": 116, "shear_modulus_GPa": 47.9, "young_modulus_GPa": 126, "poisson_ratio": 0.32, "elastically_stable": true, "elastic_constants_GPa": {"C11": 253, "C12": 86.3, "C13": 84.7, "C33": 115, "C44": 34.1, "C14": 14.1, "C15": -8.0}, "density_g_per_cm3": 5.72, "hydrostatic_bulk_modulus_GPa": 107, "bulk_modulus_bounds_GPa": [107, 126], "shear_modulus_bounds_GPa": [41.1, 54.7], "universal_anisotropy_index": 1.8, "bulk_over_shear_modulus": 2.43, "young_moduli_along_x_y_z_GPa": [178, 178, 72.6], "linear_compressibilities_along_x_y_z_per_TPa": [1.22, 1.22, 6.91], "longitudinal_sound_speed_km_per_s": 5.61, "transverse_sound_speed_km_per_s": 2.89, "mean_sound_speed_km_per_s": 3.24, "debye_temperature_K": 421, "minimum_lattice_thermal_conductivity_W_per_m_K": 1.2}, "ground_state": {"method": "r²SCAN", "program": "dft", "energy_above_hull_meV_per_atom": 68, "magnetic_order": "none"}, "run_times": {"this_property": ["r²SCAN relaxation in a fixed cell for the elastic constants, 5 runs (10 atoms, 196 k-points): from 7 s (1 step) to 17 s (5 steps) on 16 vCPUs (AMD EPYC), summing to 59 s."]}}